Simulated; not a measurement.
{"series": "Thermal ALD from Ni(tmeda)Cl2 and Al(C2H5)3", "what_changes": "the film or its face", "about": "These values are gathered from the members' own records, and the series may have further members that aren't given here. A pair of members is compared in the methods that have both. The methods disagree on it if two put it in opposite orders, each by more than any stated margin, and it's otherwise too close to tell if one is within that margin. Signs are counted likewise. A percentage is null where the mean size is within the margin. Agreement between methods doesn't show that they're right.", "quantities": [{"quantity": "the lowest temperature at which the film grows, limited or not, in K", "methods_and_checks": ["Our own mean-field simulations of thermal ALD on one face of the film, every 25 °C from 50 to 650 °C, with rate constants from plane-wave DFT: rev-vdW-DF2's structures and vibrations, and each functional's single points. Doses are 10 Pa of the precursor for 2 s and 100 Pa of each co-reactant for 10 s. optB88-vdW is close kin to rev-vdW-DF2, and RPBE has no dispersion, which can give a molecule a false barrier to landing. The model has only the film's own surface and buries free carbon only where a quantity says so, so it can miss the decomposition that ends a real window. It assumes that by-products never return, so that an uphill cycle can run, that a dose of Si or B limits itself, and that just one layer of a compound film can react in a cycle, and mixes freely. It also assumes that H and a co-reactant's own species don't crowd the precursor's, though in DFT's layers they do. Many windows rest on that, so a note gives rev-vdW-DF2's value with shared crowding where it differs. Each cycle has its own list of steps, whose choice can change a carbon-bearing precursor's growth hundreds of times, and decide whether there is any. A full layer can jam, since a step's products need their whole size in it, which can give a false lack of growth. Growth can be very sensitive to those sizes: making one residue 7% smaller cut one cycle's a hundredfold, and giving fragments that differ only in H their own sizes, in place of one, moved some onsets by over 200 K, in several functionals alike. Growth counts as the film's where it's near its composition, the precursor doesn't go on depositing with its residues, and no one foreign solid stays favoured, with over one atom a nm² of its foreign elements on the face, through all the doses (in unlimited growth, the precursor's) of the last cycle, or of most of the last ones where they swing. One usually is after some dose, so a real film may be impure. Growth doesn't count as self-limited where a longer dose of the precursor, or of a co-reactant with Al or Zn, was found to raise the deposit steeply, to several layers. All four functionals put every checked deposition from a halide, a carbonyl or RuO4 too far uphill, by about half of its enthalpy's mean size, so a lack of growth, or etching, may be false even where they agree. This model missed our pass mark against published processes (70% of each outcome right, and temperatures within 50 K, better than guessing their median and 75% in order). So did an earlier version, whose cases guided its changes. It ran at its own doses, on flat faces, and is fitted to no case, but wasn't built blind to any. Growth counted, self-limited or not, at any temperature that the paper tried, unless one foreign solid stayed favoured. The figures are rev-vdW-DF2's. Its new cases are too few for a pass. Of 6 processes that grew the metal, it grew it in 3, but all of those are just old cases with one more dose. In 6 that grew an oxide or a nitride, it grew no metal, but nothing else either. For 7 precursors, its temperatures of decomposition were a mean 219 K from the published ones (42% of the absolute temperature; +162 K with its sign), or 120 K (23%; +40 K) if their carbon can become graphite, against 85 K for guessing their median. Many of the published ones are only upper bounds, and one is disputed. On the old cases, which are no test of the changes, it grew the metal in 19 of the 24 that did (RPBE in 4, and rev-vdW-DF2 in 2 if every adsorbate crowds every other), and wrongly in 3 of the 11 that didn't. It was off by 78 K (16%; +58 K) in 18 lowest reported temperatures of growth, against 47 K for guessing, and by 267 K (50%; +255 K) in 8 of decomposition, or 126 K (24%; +37 K) with graphite, against 86 K. Temperatures outside 50 to 650 °C count as those ends, and without graphite 9 of the 15 precursors didn't decompose below 650 °C. Most of the processes that grew the metal burn the ligands of Ru, Rh or Ir, and none confirms the model's growth from a chloride, or of a silicide or an aluminide. The model also missed our pass mark on published processes for Co, Cu, Ni, Pt, W and four nitrides, with no silicide or aluminide among them. They were listed beforehand, but the model was then changed after runs on closely related cycles, and a few weren't calculated. In rev-vdW-DF2 it grew the metal in 13 of 15 that did (7 if every adsorbate crowds every other, and 4 in RPBE), though two of those were only a Cu precursor's own decomposition. The count stayed at 13 until more of nitrogen's steps were added, which made it 14, but that came after these results had been seen, so the gain is no test. It grew the metal in just 2 of 12 more that had been set aside as poorer tests. It grew a conducting nitride in 2 of 10 that did, and only from 450 °C. Of 28 that gave an oxide, another nitride or nothing, it wrongly grew the conductor in 11 (4 with that crowding), and nothing in 14. With O₂ or O₃ as the only co-reactant, all 12 processes of Co, Cu, Ni and W really gave oxides, but it gave the metal in 7. It was off by a mean 122 K (23% of the absolute temperature; +89 K with its sign) in 11 lowest reported temperatures of growth, most of all on the nitrides, against 79 K for guessing their median. In 11 temperatures of decomposition, many only bounds and none on Cu or Ni, it was off by 264 K (51%; +264 K), or 135 K (26%; +84 K) with graphite, against 66 K. Those figures count as 650 °C the 2 that didn't grow below that, and the 7 that didn't decompose (1 with graphite)."], "members": [{"member": "NiAl(100)", "note": "None up to 923 K in rev-vdW-DF2, r²SCAN+rVV10 and optB88-vdW. Any metal from the precursor by itself grows at this compound face's rates, though it would soon cover the face, so such growth may be false. As the precursor lands, a ligand already lets go of much of its hold on the metal, so its binding includes that, and its first barriers aren't those of the whole molecule. Whether a search finds such a form is partly chance, and can make similar precursors' binding differ by over 2 eV. The precursor's carbon has no sink in the model's main runs, so any that stays shuts the face, and limits the growth by assumption. A lack of deposition by the precursor alone, or a window's upper end, is therefore no sign that it's stable. In the other limit, if its carbon can also become graphite with no barrier, which may be too easy, the precursor alone first goes on depositing at 350 °C in rev-vdW-DF2. Only bare C atoms and chains become graphite, so any other fragments can jam the face, and delay that by over 100 K. Each functional takes free Ni(tmeda)Cl2 at its own lowest spin, with 0 unpaired electrons in rev-vdW-DF2, but 2 in r²SCAN+rVV10 and 2 in RPBE. On the face they all began from rev-vdW-DF2's spin, so one that favours another may bind it too weakly, by up to several tenths of an eV. Growth counts as self-limited at 200 °C in RPBE, but may not be saturated, since at up to 100 K less the deposit rises steeply with a longer dose. In rev-vdW-DF2 at 300 to 400 °C a dose converts or removes nearly all of the main solid in the one layer within reach, so with a deeper reach it might go on. Near or below the simulated amounts of C*, DFT's layers rebuild the face or react, so their saturation is unsure, and a real face may go on reacting.", "RPBE": 423.0}, {"member": "NiAl(110)", "note": "None up to 923 K in rev-vdW-DF2, r²SCAN+rVV10, optB88-vdW and RPBE. The precursor's carbon has no sink in the model's main runs, so any that stays shuts the face, and limits the growth by assumption. A lack of deposition by the precursor alone, or a window's upper end, is therefore no sign that it's stable. In the other limit, if its carbon can also become graphite with no barrier, which may be too easy, the precursor alone first goes on depositing at 425 °C in rev-vdW-DF2. Only bare C atoms and chains become graphite, so any other fragments can jam the face, and delay that by over 100 K. Each functional takes free Ni(tmeda)Cl2 at its own lowest spin, with 0 unpaired electrons in rev-vdW-DF2, but 2 in r²SCAN+rVV10 and 2 in RPBE. On the face they all began from rev-vdW-DF2's spin, so one that favours another may bind it too weakly, by up to several tenths of an eV."}, {"member": "Ni₂Al₃(10-11)", "note": "None up to 923 K in rev-vdW-DF2 and r²SCAN+rVV10. The cycles already deposit from 448 K in rev-vdW-DF2 (solid C) and 473 K in r²SCAN+rVV10 (solid C), and only the favouring of that solid keeps this from counting. How much of it would form wasn't calculated. As the precursor lands, a ligand already lets go of much of its hold on the metal, so its binding includes that, and its first barriers aren't those of the whole molecule. Whether a search finds such a form is partly chance, and can make similar precursors' binding differ by over 2 eV. The precursor's carbon has no sink in the model's main runs, so any that stays shuts the face, and limits the growth by assumption. A lack of deposition by the precursor alone, or a window's upper end, is therefore no sign that it's stable. In the other limit, if its carbon can also become graphite with no barrier, which may be too easy, the precursor alone still stops up to 650 °C in rev-vdW-DF2. Other residues, or fragments that don't reach bare C, can still shut the face, so that is no sign of stability either. Each functional takes free Ni(tmeda)Cl2 at its own lowest spin, with 0 unpaired electrons in rev-vdW-DF2, but 2 in r²SCAN+rVV10 and 2 in RPBE. On the face they all began from rev-vdW-DF2's spin, so one that favours another may bind it too weakly, by up to several tenths of an eV. Growth counts as self-limited at 225 °C in r²SCAN+rVV10, but may not be saturated, since at up to 100 K less the deposit rises steeply with a longer dose. At 200 °C in rev-vdW-DF2 the cycles don't settle, but swing, and their mean is given. Such swings need the model's uniform layer, and may not be real. In rev-vdW-DF2 at 150 to 225 °C a dose converts or removes nearly all of the main solid in the one layer within reach, so with a deeper reach it might go on. Near or below the simulated amounts of C*, DFT's layers rebuild the face or react, so their saturation is unsure, and a real face may go on reacting.", "optB88-vdW": 448.0, "RPBE": 473.0}]}, {"quantity": "the lowest temperature at which one dose of the precursor by itself leaves a C atom a nm² in broken ligands, in K", "methods_and_checks": ["Our own mean-field simulations of thermal ALD on one face of the film, every 25 °C from 50 to 650 °C, with rate constants from plane-wave DFT: rev-vdW-DF2's structures and vibrations, and each functional's single points. Doses are 10 Pa of the precursor for 2 s and 100 Pa of each co-reactant for 10 s. optB88-vdW is close kin to rev-vdW-DF2, and RPBE has no dispersion, which can give a molecule a false barrier to landing. The model has only the film's own surface and buries free carbon only where a quantity says so, so it can miss the decomposition that ends a real window. It assumes that by-products never return, so that an uphill cycle can run, that a dose of Si or B limits itself, and that just one layer of a compound film can react in a cycle, and mixes freely. It also assumes that H and a co-reactant's own species don't crowd the precursor's, though in DFT's layers they do. Many windows rest on that, so a note gives rev-vdW-DF2's value with shared crowding where it differs. Each cycle has its own list of steps, whose choice can change a carbon-bearing precursor's growth hundreds of times, and decide whether there is any. A full layer can jam, since a step's products need their whole size in it, which can give a false lack of growth. Growth can be very sensitive to those sizes: making one residue 7% smaller cut one cycle's a hundredfold, and giving fragments that differ only in H their own sizes, in place of one, moved some onsets by over 200 K, in several functionals alike. Growth counts as the film's where it's near its composition, the precursor doesn't go on depositing with its residues, and no one foreign solid stays favoured, with over one atom a nm² of its foreign elements on the face, through all the doses (in unlimited growth, the precursor's) of the last cycle, or of most of the last ones where they swing. One usually is after some dose, so a real film may be impure. Growth doesn't count as self-limited where a longer dose of the precursor, or of a co-reactant with Al or Zn, was found to raise the deposit steeply, to several layers. All four functionals put every checked deposition from a halide, a carbonyl or RuO4 too far uphill, by about half of its enthalpy's mean size, so a lack of growth, or etching, may be false even where they agree. This model missed our pass mark against published processes (70% of each outcome right, and temperatures within 50 K, better than guessing their median and 75% in order). So did an earlier version, whose cases guided its changes. It ran at its own doses, on flat faces, and is fitted to no case, but wasn't built blind to any. Growth counted, self-limited or not, at any temperature that the paper tried, unless one foreign solid stayed favoured. The figures are rev-vdW-DF2's. Its new cases are too few for a pass. Of 6 processes that grew the metal, it grew it in 3, but all of those are just old cases with one more dose. In 6 that grew an oxide or a nitride, it grew no metal, but nothing else either. For 7 precursors, its temperatures of decomposition were a mean 219 K from the published ones (42% of the absolute temperature; +162 K with its sign), or 120 K (23%; +40 K) if their carbon can become graphite, against 85 K for guessing their median. Many of the published ones are only upper bounds, and one is disputed. On the old cases, which are no test of the changes, it grew the metal in 19 of the 24 that did (RPBE in 4, and rev-vdW-DF2 in 2 if every adsorbate crowds every other), and wrongly in 3 of the 11 that didn't. It was off by 78 K (16%; +58 K) in 18 lowest reported temperatures of growth, against 47 K for guessing, and by 267 K (50%; +255 K) in 8 of decomposition, or 126 K (24%; +37 K) with graphite, against 86 K. Temperatures outside 50 to 650 °C count as those ends, and without graphite 9 of the 15 precursors didn't decompose below 650 °C. Most of the processes that grew the metal burn the ligands of Ru, Rh or Ir, and none confirms the model's growth from a chloride, or of a silicide or an aluminide. The model also missed our pass mark on published processes for Co, Cu, Ni, Pt, W and four nitrides, with no silicide or aluminide among them. They were listed beforehand, but the model was then changed after runs on closely related cycles, and a few weren't calculated. In rev-vdW-DF2 it grew the metal in 13 of 15 that did (7 if every adsorbate crowds every other, and 4 in RPBE), though two of those were only a Cu precursor's own decomposition. The count stayed at 13 until more of nitrogen's steps were added, which made it 14, but that came after these results had been seen, so the gain is no test. It grew the metal in just 2 of 12 more that had been set aside as poorer tests. It grew a conducting nitride in 2 of 10 that did, and only from 450 °C. Of 28 that gave an oxide, another nitride or nothing, it wrongly grew the conductor in 11 (4 with that crowding), and nothing in 14. With O₂ or O₃ as the only co-reactant, all 12 processes of Co, Cu, Ni and W really gave oxides, but it gave the metal in 7. It was off by a mean 122 K (23% of the absolute temperature; +89 K with its sign) in 11 lowest reported temperatures of growth, most of all on the nitrides, against 79 K for guessing their median. In 11 temperatures of decomposition, many only bounds and none on Cu or Ni, it was off by 264 K (51%; +264 K), or 135 K (26%; +84 K) with graphite, against 66 K. Those figures count as 650 °C the 2 that didn't grow below that, and the 7 that didn't decompose (1 with graphite)."], "members": [{"member": "NiAl(100)", "note": "None up to 923 K in RPBE. Perhaps lower in rev-vdW-DF2 and r²SCAN+rVV10. Any metal from the precursor by itself grows at this compound face's rates, though it would soon cover the face, so such growth may be false. As the precursor lands, a ligand already lets go of much of its hold on the metal, so its binding includes that, and its first barriers aren't those of the whole molecule. Whether a search finds such a form is partly chance, and can make similar precursors' binding differ by over 2 eV. The precursor's carbon has no sink in the model's main runs, so any that stays shuts the face, and limits the growth by assumption. A lack of deposition by the precursor alone, or a window's upper end, is therefore no sign that it's stable. In the other limit, if its carbon can also become graphite with no barrier, which may be too easy, the precursor alone first goes on depositing at 350 °C in rev-vdW-DF2. Only bare C atoms and chains become graphite, so any other fragments can jam the face, and delay that by over 100 K. Each functional takes free Ni(tmeda)Cl2 at its own lowest spin, with 0 unpaired electrons in rev-vdW-DF2, but 2 in r²SCAN+rVV10 and 2 in RPBE. On the face they all began from rev-vdW-DF2's spin, so one that favours another may bind it too weakly, by up to several tenths of an eV. Near or below the simulated amounts of C*, DFT's layers rebuild the face or react, so their saturation is unsure, and a real face may go on reacting.", "rev-vdW-DF2": 323.0, "r²SCAN+rVV10": 323.0, "optB88-vdW": 348.0}, {"member": "NiAl(110)", "note": "With shared crowding, 598 K. The precursor's carbon has no sink in the model's main runs, so any that stays shuts the face, and limits the growth by assumption. A lack of deposition by the precursor alone, or a window's upper end, is therefore no sign that it's stable. In the other limit, if its carbon can also become graphite with no barrier, which may be too easy, the precursor alone first goes on depositing at 425 °C in rev-vdW-DF2. Only bare C atoms and chains become graphite, so any other fragments can jam the face, and delay that by over 100 K. Each functional takes free Ni(tmeda)Cl2 at its own lowest spin, with 0 unpaired electrons in rev-vdW-DF2, but 2 in r²SCAN+rVV10 and 2 in RPBE. On the face they all began from rev-vdW-DF2's spin, so one that favours another may bind it too weakly, by up to several tenths of an eV.", "rev-vdW-DF2": 448.0, "r²SCAN+rVV10": 348.0, "optB88-vdW": 648.0, "RPBE": 898.0}, {"member": "Ni₂Al₃(10-11)", "note": "None up to 923 K in rev-vdW-DF2, r²SCAN+rVV10, optB88-vdW and RPBE. As the precursor lands, a ligand already lets go of much of its hold on the metal, so its binding includes that, and its first barriers aren't those of the whole molecule. Whether a search finds such a form is partly chance, and can make similar precursors' binding differ by over 2 eV. The precursor's carbon has no sink in the model's main runs, so any that stays shuts the face, and limits the growth by assumption. A lack of deposition by the precursor alone, or a window's upper end, is therefore no sign that it's stable. In the other limit, if its carbon can also become graphite with no barrier, which may be too easy, the precursor alone still stops up to 650 °C in rev-vdW-DF2. Other residues, or fragments that don't reach bare C, can still shut the face, so that is no sign of stability either. Each functional takes free Ni(tmeda)Cl2 at its own lowest spin, with 0 unpaired electrons in rev-vdW-DF2, but 2 in r²SCAN+rVV10 and 2 in RPBE. On the face they all began from rev-vdW-DF2's spin, so one that favours another may bind it too weakly, by up to several tenths of an eV. Near or below the simulated amounts of C*, DFT's layers rebuild the face or react, so their saturation is unsure, and a real face may go on reacting."}], "agreement": {"margin": 25.0, "all methods but RPBE": {"on_each_member's_sign": {"agree": 2, "disagree": 0}, "on_each_pair's_order": {"agree": 0, "disagree": 0, "too_close_to_tell": 1}}, "all methods": {"on_each_member's_sign": {"agree": 2, "disagree": 0}, "on_each_pair's_order": {"agree": 0, "disagree": 0, "too_close_to_tell": 1}}, "r²SCAN+rVV10 against rev-vdW-DF2": {"on_each_member's_sign": {"agree": 2, "disagree": 0}, "on_each_pair's_order": {"agree": 0, "disagree": 0, "too_close_to_tell": 1}, "mean_difference": -50.0, "mean_absolute_difference_as_percent_of_the_mean_size": 13.0, "mean_absolute_difference_in_changes_between_members_as_percent_of_their_mean_size": 80.0}, "optB88-vdW against rev-vdW-DF2": {"on_each_member's_sign": {"agree": 2, "disagree": 0}, "on_each_pair's_order": {"agree": 1, "disagree": 0}, "mean_difference": 112.0, "mean_absolute_difference_as_percent_of_the_mean_size": 29.2, "mean_absolute_difference_in_changes_between_members_as_percent_of_their_mean_size": 140.0}}}, {"quantity": "the lowest temperature at which the precursor by itself goes on depositing if its carbon can also become graphite with no barrier, in K", "methods_and_checks": ["Our own mean-field simulations of thermal ALD on one face of the film, every 25 °C from 50 to 650 °C, with rate constants from plane-wave DFT: rev-vdW-DF2's structures and vibrations, and each functional's single points. Doses are 10 Pa of the precursor for 2 s and 100 Pa of each co-reactant for 10 s. optB88-vdW is close kin to rev-vdW-DF2, and RPBE has no dispersion, which can give a molecule a false barrier to landing. The model has only the film's own surface and buries free carbon only where a quantity says so, so it can miss the decomposition that ends a real window. It assumes that by-products never return, so that an uphill cycle can run, that a dose of Si or B limits itself, and that just one layer of a compound film can react in a cycle, and mixes freely. It also assumes that H and a co-reactant's own species don't crowd the precursor's, though in DFT's layers they do. Many windows rest on that, so a note gives rev-vdW-DF2's value with shared crowding where it differs. Each cycle has its own list of steps, whose choice can change a carbon-bearing precursor's growth hundreds of times, and decide whether there is any. A full layer can jam, since a step's products need their whole size in it, which can give a false lack of growth. Growth can be very sensitive to those sizes: making one residue 7% smaller cut one cycle's a hundredfold, and giving fragments that differ only in H their own sizes, in place of one, moved some onsets by over 200 K, in several functionals alike. Growth counts as the film's where it's near its composition, the precursor doesn't go on depositing with its residues, and no one foreign solid stays favoured, with over one atom a nm² of its foreign elements on the face, through all the doses (in unlimited growth, the precursor's) of the last cycle, or of most of the last ones where they swing. One usually is after some dose, so a real film may be impure. Growth doesn't count as self-limited where a longer dose of the precursor, or of a co-reactant with Al or Zn, was found to raise the deposit steeply, to several layers. All four functionals put every checked deposition from a halide, a carbonyl or RuO4 too far uphill, by about half of its enthalpy's mean size, so a lack of growth, or etching, may be false even where they agree. This model missed our pass mark against published processes (70% of each outcome right, and temperatures within 50 K, better than guessing their median and 75% in order). So did an earlier version, whose cases guided its changes. It ran at its own doses, on flat faces, and is fitted to no case, but wasn't built blind to any. Growth counted, self-limited or not, at any temperature that the paper tried, unless one foreign solid stayed favoured. The figures are rev-vdW-DF2's. Its new cases are too few for a pass. Of 6 processes that grew the metal, it grew it in 3, but all of those are just old cases with one more dose. In 6 that grew an oxide or a nitride, it grew no metal, but nothing else either. For 7 precursors, its temperatures of decomposition were a mean 219 K from the published ones (42% of the absolute temperature; +162 K with its sign), or 120 K (23%; +40 K) if their carbon can become graphite, against 85 K for guessing their median. Many of the published ones are only upper bounds, and one is disputed. On the old cases, which are no test of the changes, it grew the metal in 19 of the 24 that did (RPBE in 4, and rev-vdW-DF2 in 2 if every adsorbate crowds every other), and wrongly in 3 of the 11 that didn't. It was off by 78 K (16%; +58 K) in 18 lowest reported temperatures of growth, against 47 K for guessing, and by 267 K (50%; +255 K) in 8 of decomposition, or 126 K (24%; +37 K) with graphite, against 86 K. Temperatures outside 50 to 650 °C count as those ends, and without graphite 9 of the 15 precursors didn't decompose below 650 °C. Most of the processes that grew the metal burn the ligands of Ru, Rh or Ir, and none confirms the model's growth from a chloride, or of a silicide or an aluminide. The model also missed our pass mark on published processes for Co, Cu, Ni, Pt, W and four nitrides, with no silicide or aluminide among them. They were listed beforehand, but the model was then changed after runs on closely related cycles, and a few weren't calculated. In rev-vdW-DF2 it grew the metal in 13 of 15 that did (7 if every adsorbate crowds every other, and 4 in RPBE), though two of those were only a Cu precursor's own decomposition. The count stayed at 13 until more of nitrogen's steps were added, which made it 14, but that came after these results had been seen, so the gain is no test. It grew the metal in just 2 of 12 more that had been set aside as poorer tests. It grew a conducting nitride in 2 of 10 that did, and only from 450 °C. Of 28 that gave an oxide, another nitride or nothing, it wrongly grew the conductor in 11 (4 with that crowding), and nothing in 14. With O₂ or O₃ as the only co-reactant, all 12 processes of Co, Cu, Ni and W really gave oxides, but it gave the metal in 7. It was off by a mean 122 K (23% of the absolute temperature; +89 K with its sign) in 11 lowest reported temperatures of growth, most of all on the nitrides, against 79 K for guessing their median. In 11 temperatures of decomposition, many only bounds and none on Cu or Ni, it was off by 264 K (51%; +264 K), or 135 K (26%; +84 K) with graphite, against 66 K. Those figures count as 650 °C the 2 that didn't grow below that, and the 7 that didn't decompose (1 with graphite)."], "members": [{"member": "NiAl(100)", "note": "With shared crowding, 648 K. Any metal from the precursor by itself grows at this compound face's rates, though it would soon cover the face, so such growth may be false. As the precursor lands, a ligand already lets go of much of its hold on the metal, so its binding includes that, and its first barriers aren't those of the whole molecule. Whether a search finds such a form is partly chance, and can make similar precursors' binding differ by over 2 eV. The precursor's carbon has no sink in the model's main runs, so any that stays shuts the face, and limits the growth by assumption. A lack of deposition by the precursor alone, or a window's upper end, is therefore no sign that it's stable. In the other limit, if its carbon can also become graphite with no barrier, which may be too easy, the precursor alone first goes on depositing at 350 °C in rev-vdW-DF2. Only bare C atoms and chains become graphite, so any other fragments can jam the face, and delay that by over 100 K. Each functional takes free Ni(tmeda)Cl2 at its own lowest spin, with 0 unpaired electrons in rev-vdW-DF2, but 2 in r²SCAN+rVV10 and 2 in RPBE. On the face they all began from rev-vdW-DF2's spin, so one that favours another may bind it too weakly, by up to several tenths of an eV. Near or below the simulated amounts of C*, DFT's layers rebuild the face or react, so their saturation is unsure, and a real face may go on reacting.", "rev-vdW-DF2": 623.0, "r²SCAN+rVV10": 648.0, "optB88-vdW": 623.0, "RPBE": 848.0}, {"member": "NiAl(110)", "note": "With shared crowding, 723 K. The precursor's carbon has no sink in the model's main runs, so any that stays shuts the face, and limits the growth by assumption. A lack of deposition by the precursor alone, or a window's upper end, is therefore no sign that it's stable. In the other limit, if its carbon can also become graphite with no barrier, which may be too easy, the precursor alone first goes on depositing at 425 °C in rev-vdW-DF2. Only bare C atoms and chains become graphite, so any other fragments can jam the face, and delay that by over 100 K. Each functional takes free Ni(tmeda)Cl2 at its own lowest spin, with 0 unpaired electrons in rev-vdW-DF2, but 2 in r²SCAN+rVV10 and 2 in RPBE. On the face they all began from rev-vdW-DF2's spin, so one that favours another may bind it too weakly, by up to several tenths of an eV.", "rev-vdW-DF2": 698.0, "r²SCAN+rVV10": 773.0, "optB88-vdW": 698.0, "RPBE": 873.0}, {"member": "Ni₂Al₃(10-11)", "note": "No temperature can be given in rev-vdW-DF2, r²SCAN+rVV10, optB88-vdW and RPBE. As the precursor lands, a ligand already lets go of much of its hold on the metal, so its binding includes that, and its first barriers aren't those of the whole molecule. Whether a search finds such a form is partly chance, and can make similar precursors' binding differ by over 2 eV. The precursor's carbon has no sink in the model's main runs, so any that stays shuts the face, and limits the growth by assumption. A lack of deposition by the precursor alone, or a window's upper end, is therefore no sign that it's stable. In the other limit, if its carbon can also become graphite with no barrier, which may be too easy, the precursor alone still stops up to 650 °C in rev-vdW-DF2. Other residues, or fragments that don't reach bare C, can still shut the face, so that is no sign of stability either. Each functional takes free Ni(tmeda)Cl2 at its own lowest spin, with 0 unpaired electrons in rev-vdW-DF2, but 2 in r²SCAN+rVV10 and 2 in RPBE. On the face they all began from rev-vdW-DF2's spin, so one that favours another may bind it too weakly, by up to several tenths of an eV. Near or below the simulated amounts of C*, DFT's layers rebuild the face or react, so their saturation is unsure, and a real face may go on reacting."}], "agreement": {"margin": 25.0, "all methods but RPBE": {"on_each_member's_sign": {"agree": 2, "disagree": 0}, "on_each_pair's_order": {"agree": 1, "disagree": 0}}, "all methods": {"on_each_member's_sign": {"agree": 2, "disagree": 0}, "on_each_pair's_order": {"agree": 0, "disagree": 0, "too_close_to_tell": 1}}, "r²SCAN+rVV10 against rev-vdW-DF2": {"on_each_member's_sign": {"agree": 2, "disagree": 0}, "on_each_pair's_order": {"agree": 1, "disagree": 0}, "mean_difference": 50.0, "mean_absolute_difference_as_percent_of_the_mean_size": 7.6, "mean_absolute_difference_in_changes_between_members_as_percent_of_their_mean_size": 66.7}, "optB88-vdW against rev-vdW-DF2": {"on_each_member's_sign": {"agree": 2, "disagree": 0}, "on_each_pair's_order": {"agree": 1, "disagree": 0}, "mean_difference": 0.0, "mean_absolute_difference_as_percent_of_the_mean_size": 0.0, "mean_absolute_difference_in_changes_between_members_as_percent_of_their_mean_size": 0.0}, "RPBE against rev-vdW-DF2": {"on_each_member's_sign": {"agree": 2, "disagree": 0}, "on_each_pair's_order": {"agree": 0, "disagree": 0, "too_close_to_tell": 1}, "mean_difference": 200.0, "mean_absolute_difference_as_percent_of_the_mean_size": 30.3, "mean_absolute_difference_in_changes_between_members_as_percent_of_their_mean_size": 66.7}}}, {"quantity": "the width of the film's window of self-limited growth up to 400 °C, in K (25 for each temperature in it)", "methods_and_checks": ["Our own mean-field simulations of thermal ALD on one face of the film, every 25 °C from 50 to 650 °C, with rate constants from plane-wave DFT: rev-vdW-DF2's structures and vibrations, and each functional's single points. Doses are 10 Pa of the precursor for 2 s and 100 Pa of each co-reactant for 10 s. optB88-vdW is close kin to rev-vdW-DF2, and RPBE has no dispersion, which can give a molecule a false barrier to landing. The model has only the film's own surface and buries free carbon only where a quantity says so, so it can miss the decomposition that ends a real window. It assumes that by-products never return, so that an uphill cycle can run, that a dose of Si or B limits itself, and that just one layer of a compound film can react in a cycle, and mixes freely. It also assumes that H and a co-reactant's own species don't crowd the precursor's, though in DFT's layers they do. Many windows rest on that, so a note gives rev-vdW-DF2's value with shared crowding where it differs. Each cycle has its own list of steps, whose choice can change a carbon-bearing precursor's growth hundreds of times, and decide whether there is any. A full layer can jam, since a step's products need their whole size in it, which can give a false lack of growth. Growth can be very sensitive to those sizes: making one residue 7% smaller cut one cycle's a hundredfold, and giving fragments that differ only in H their own sizes, in place of one, moved some onsets by over 200 K, in several functionals alike. Growth counts as the film's where it's near its composition, the precursor doesn't go on depositing with its residues, and no one foreign solid stays favoured, with over one atom a nm² of its foreign elements on the face, through all the doses (in unlimited growth, the precursor's) of the last cycle, or of most of the last ones where they swing. One usually is after some dose, so a real film may be impure. Growth doesn't count as self-limited where a longer dose of the precursor, or of a co-reactant with Al or Zn, was found to raise the deposit steeply, to several layers. All four functionals put every checked deposition from a halide, a carbonyl or RuO4 too far uphill, by about half of its enthalpy's mean size, so a lack of growth, or etching, may be false even where they agree. This model missed our pass mark against published processes (70% of each outcome right, and temperatures within 50 K, better than guessing their median and 75% in order). So did an earlier version, whose cases guided its changes. It ran at its own doses, on flat faces, and is fitted to no case, but wasn't built blind to any. Growth counted, self-limited or not, at any temperature that the paper tried, unless one foreign solid stayed favoured. The figures are rev-vdW-DF2's. Its new cases are too few for a pass. Of 6 processes that grew the metal, it grew it in 3, but all of those are just old cases with one more dose. In 6 that grew an oxide or a nitride, it grew no metal, but nothing else either. For 7 precursors, its temperatures of decomposition were a mean 219 K from the published ones (42% of the absolute temperature; +162 K with its sign), or 120 K (23%; +40 K) if their carbon can become graphite, against 85 K for guessing their median. Many of the published ones are only upper bounds, and one is disputed. On the old cases, which are no test of the changes, it grew the metal in 19 of the 24 that did (RPBE in 4, and rev-vdW-DF2 in 2 if every adsorbate crowds every other), and wrongly in 3 of the 11 that didn't. It was off by 78 K (16%; +58 K) in 18 lowest reported temperatures of growth, against 47 K for guessing, and by 267 K (50%; +255 K) in 8 of decomposition, or 126 K (24%; +37 K) with graphite, against 86 K. Temperatures outside 50 to 650 °C count as those ends, and without graphite 9 of the 15 precursors didn't decompose below 650 °C. Most of the processes that grew the metal burn the ligands of Ru, Rh or Ir, and none confirms the model's growth from a chloride, or of a silicide or an aluminide. The model also missed our pass mark on published processes for Co, Cu, Ni, Pt, W and four nitrides, with no silicide or aluminide among them. They were listed beforehand, but the model was then changed after runs on closely related cycles, and a few weren't calculated. In rev-vdW-DF2 it grew the metal in 13 of 15 that did (7 if every adsorbate crowds every other, and 4 in RPBE), though two of those were only a Cu precursor's own decomposition. The count stayed at 13 until more of nitrogen's steps were added, which made it 14, but that came after these results had been seen, so the gain is no test. It grew the metal in just 2 of 12 more that had been set aside as poorer tests. It grew a conducting nitride in 2 of 10 that did, and only from 450 °C. Of 28 that gave an oxide, another nitride or nothing, it wrongly grew the conductor in 11 (4 with that crowding), and nothing in 14. With O₂ or O₃ as the only co-reactant, all 12 processes of Co, Cu, Ni and W really gave oxides, but it gave the metal in 7. It was off by a mean 122 K (23% of the absolute temperature; +89 K with its sign) in 11 lowest reported temperatures of growth, most of all on the nitrides, against 79 K for guessing their median. In 11 temperatures of decomposition, many only bounds and none on Cu or Ni, it was off by 264 K (51%; +264 K), or 135 K (26%; +84 K) with graphite, against 66 K. Those figures count as 650 °C the 2 that didn't grow below that, and the 7 that didn't decompose (1 with graphite)."], "members": [{"member": "NiAl(100)", "note": "Any metal from the precursor by itself grows at this compound face's rates, though it would soon cover the face, so such growth may be false. As the precursor lands, a ligand already lets go of much of its hold on the metal, so its binding includes that, and its first barriers aren't those of the whole molecule. Whether a search finds such a form is partly chance, and can make similar precursors' binding differ by over 2 eV. The precursor's carbon has no sink in the model's main runs, so any that stays shuts the face, and limits the growth by assumption. A lack of deposition by the precursor alone, or a window's upper end, is therefore no sign that it's stable. In the other limit, if its carbon can also become graphite with no barrier, which may be too easy, the precursor alone first goes on depositing at 350 °C in rev-vdW-DF2. Only bare C atoms and chains become graphite, so any other fragments can jam the face, and delay that by over 100 K. Each functional takes free Ni(tmeda)Cl2 at its own lowest spin, with 0 unpaired electrons in rev-vdW-DF2, but 2 in r²SCAN+rVV10 and 2 in RPBE. On the face they all began from rev-vdW-DF2's spin, so one that favours another may bind it too weakly, by up to several tenths of an eV. Growth counts as self-limited at 200 °C in RPBE, but may not be saturated, since at up to 100 K less the deposit rises steeply with a longer dose. In rev-vdW-DF2 at 300 to 400 °C a dose converts or removes nearly all of the main solid in the one layer within reach, so with a deeper reach it might go on. Near or below the simulated amounts of C*, DFT's layers rebuild the face or react, so their saturation is unsure, and a real face may go on reacting.", "rev-vdW-DF2": 0.0, "r²SCAN+rVV10": 0.0, "optB88-vdW": 0.0, "RPBE": 25.0}, {"member": "NiAl(110)", "note": "The precursor's carbon has no sink in the model's main runs, so any that stays shuts the face, and limits the growth by assumption. A lack of deposition by the precursor alone, or a window's upper end, is therefore no sign that it's stable. In the other limit, if its carbon can also become graphite with no barrier, which may be too easy, the precursor alone first goes on depositing at 425 °C in rev-vdW-DF2. Only bare C atoms and chains become graphite, so any other fragments can jam the face, and delay that by over 100 K. Each functional takes free Ni(tmeda)Cl2 at its own lowest spin, with 0 unpaired electrons in rev-vdW-DF2, but 2 in r²SCAN+rVV10 and 2 in RPBE. On the face they all began from rev-vdW-DF2's spin, so one that favours another may bind it too weakly, by up to several tenths of an eV.", "rev-vdW-DF2": 0.0, "r²SCAN+rVV10": 0.0, "optB88-vdW": 0.0, "RPBE": 0.0}, {"member": "Ni₂Al₃(10-11)", "note": "As the precursor lands, a ligand already lets go of much of its hold on the metal, so its binding includes that, and its first barriers aren't those of the whole molecule. Whether a search finds such a form is partly chance, and can make similar precursors' binding differ by over 2 eV. The precursor's carbon has no sink in the model's main runs, so any that stays shuts the face, and limits the growth by assumption. A lack of deposition by the precursor alone, or a window's upper end, is therefore no sign that it's stable. In the other limit, if its carbon can also become graphite with no barrier, which may be too easy, the precursor alone still stops up to 650 °C in rev-vdW-DF2. Other residues, or fragments that don't reach bare C, can still shut the face, so that is no sign of stability either. Each functional takes free Ni(tmeda)Cl2 at its own lowest spin, with 0 unpaired electrons in rev-vdW-DF2, but 2 in r²SCAN+rVV10 and 2 in RPBE. On the face they all began from rev-vdW-DF2's spin, so one that favours another may bind it too weakly, by up to several tenths of an eV. Growth counts as self-limited at 225 °C in r²SCAN+rVV10, but may not be saturated, since at up to 100 K less the deposit rises steeply with a longer dose. At 200 °C in rev-vdW-DF2 the cycles don't settle, but swing, and their mean is given. Such swings need the model's uniform layer, and may not be real. In rev-vdW-DF2 at 150 to 225 °C a dose converts or removes nearly all of the main solid in the one layer within reach, so with a deeper reach it might go on. Near or below the simulated amounts of C*, DFT's layers rebuild the face or react, so their saturation is unsure, and a real face may go on reacting.", "rev-vdW-DF2": 0.0, "r²SCAN+rVV10": 0.0, "optB88-vdW": 0.0, "RPBE": 0.0}], "agreement": {"margin": 25.0, "all methods but RPBE": {"on_each_member's_sign": {"agree": 0, "disagree": 0, "too_close_to_tell": 3}, "on_each_pair's_order": {"agree": 0, "disagree": 0, "too_close_to_tell": 3}}, "all methods": {"on_each_member's_sign": {"agree": 0, "disagree": 0, "too_close_to_tell": 3}, "on_each_pair's_order": {"agree": 0, "disagree": 0, "too_close_to_tell": 3}}, "r²SCAN+rVV10 against rev-vdW-DF2": {"on_each_member's_sign": {"agree": 0, "disagree": 0, "too_close_to_tell": 3}, "on_each_pair's_order": {"agree": 0, "disagree": 0, "too_close_to_tell": 3}, "mean_difference": 0.0, "mean_absolute_difference_as_percent_of_the_mean_size": null, "mean_absolute_difference_in_changes_between_members_as_percent_of_their_mean_size": null}, "optB88-vdW against rev-vdW-DF2": {"on_each_member's_sign": {"agree": 0, "disagree": 0, "too_close_to_tell": 3}, "on_each_pair's_order": {"agree": 0, "disagree": 0, "too_close_to_tell": 3}, "mean_difference": 0.0, "mean_absolute_difference_as_percent_of_the_mean_size": null, "mean_absolute_difference_in_changes_between_members_as_percent_of_their_mean_size": null}, "RPBE against rev-vdW-DF2": {"on_each_member's_sign": {"agree": 0, "disagree": 0, "too_close_to_tell": 3}, "on_each_pair's_order": {"agree": 0, "disagree": 0, "too_close_to_tell": 3}, "mean_difference": 8.33, "mean_absolute_difference_as_percent_of_the_mean_size": null, "mean_absolute_difference_in_changes_between_members_as_percent_of_their_mean_size": null}}}]}